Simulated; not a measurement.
{"material": "Pm-3m NbRh₃(100) on F-43m TiCoSb(100)", "family": "metals on semiconductors and insulators", "design": {"substrate": "TiCoSb", "film": "NbRh3", "fit": 1}, "method": "One abrupt interface between two stoichiometric slabs in vacuum, at 0 K, with the film strained to the substrate. Indices are on the axes of each space group's standard setting. Each crystal was relaxed beforehand in r²SCAN+rVV10 in VASP. The learned potential PET-MAD ranked its faces and endings, and with D3 chose the arrangement, and but for magnetic metals and some other magnets set the film's thinning and inner displacements and each slab's far face, which DFT holds as they are. r²SCAN+rVV10 in our DFT code (PAW, 480 eV, dipole correction) relaxed up to 6 Å on each side of the interface, and the same atoms of each slab alone, for up to three pairs of endings. The values are those of the pair with the highest work of separation less the cost of its two cuts, which is the potential's less what the bare slabs gain in DFT. Band edges are those of the unstrained bulk crystals in HSE06, plus any spin–orbit shift from r²SCAN in VASP, lined up by the atoms' potentials in each slab's middle, and followed to the interface along any field there.", "check_against_measurements": {"summary": "The barriers were compared with published measurements on 249 pairs, whatever face was measured and with a pair's two barriers related by its measured gap, and were 0.45 eV off for electrons and 0.53 for holes (root mean square), with the largest misses on wide gaps. Their differences between two substrates under one metal beat predicting none, though for electrons only narrowly without the gaps of over 5 eV, but those between two metals on one substrate didn't: they were 0.44 eV off against 0.38, though 70% of those measured at 0.2 eV or more had the right sign. The works were compared with those of 62 pairs, mostly from liquid drops on ceramics or glass and then raised by 28% (the median by which the solid metals' calculated surface energies exceed their liquids' measured surface tensions), and were 0.76 J/m² too high on average, most of all on nitrides, SiC and diamond, and their differences were worse than predicting none (1.04 against 0.54 J/m²). The dipole is unchecked. Where two metals' barriers were calculated to differ by 0.65 eV or more, the measured difference was typically a third of that, so a ranking of metals is the calculation's, and may not hold in real contacts. The 25 electron barriers that were calculated at 0.6 eV or less, with 1.5 eV or more for holes, were 0.5 eV too low on average. About a fifth of the library was added after this comparison: most of its magnets, ordered alloys and semimetals, every crystal of over 24 atoms, and those with Pr, Nd or a noble gas. Eleven electron barriers with those metals, seven of them Cr's, were then 0.77 eV off, or 0.43 without Cr on BN, which was 2.2 eV too low. Three more were stopped unfinished.", "properties": {"electron barrier": {"bar": "missed, with an error in a change of substrate of 0.63 eV, against a bar of 0.40 and 1.31 for predicting no change", "least_change_taken_as_resolved": "0.65 eV"}, "hole barrier": {"bar": "missed, with an error in a change of substrate of 0.80 eV, against a bar of 0.40 and 1.71 for predicting no change", "least_change_taken_as_resolved": "0.8 eV"}}, "failed": {"a barrier's change between two metals on one substrate": "an error of 0.44 eV, against a bar of 0.40 and 0.38 for predicting no change", "work of separation": "an error in a change of 1.04 J/m², against a bar of 0.45 and 0.54 for predicting no change"}}, "known_limit": "Against measurements of liquid metals on crystals with a gap, this method's works of separation did worse than predicting no change. They are those of ideal, clean faces, and can be many times the measured ones, above all on diamond, SiC and nitrides. Our DFT code often warns that a k-mesh, which is shifted off Γ, lacks the crystal's symmetry. For 107 bulk crystals with that warning, the HSE06 gaps were within 0.1 eV of VASP's. Its effect on the slabs is untested.", "warnings": ["Nothing tests how far the two crystals would react in time, or whether this interface could be grown. Other faces, endings or oxygen contents can give very different values."], "caution": "Some of these results are doubtful; see the notes after them.", "substrate": {"formula": "TiCoSb", "space_group": "F-43m", "lattice_lengths_A": [5.84, 5.84, 5.84], "face": "(100)", "cells_in_the_ending": 2, "outer_planes_before_relaxing": "Co, Ti₂Sb₂ at 1.5 Å, Co₂ at 2.9 Å", "on_the_relaxed_bare_face": "each element's outermost atom lies at a depth of 0.0 Å for Co, 1.0 Å for Sb and 1.2 Å for Ti", "hse06_gap_eV": 1.4, "r2scan_rvv10_gap_without_spin_orbit_coupling_eV": 1.21, "spin_orbit_coupling_included": true, "bare_ionisation_energy_eV": 4.64, "bare_electron_affinity_eV": 3.24}, "film": {"formula": "NbRh3", "space_group": "Pm-3m", "lattice_lengths_A": [3.86, 3.86, 3.86], "face": "(100)", "cells_in_the_ending": 1, "outer_planes_before_relaxing": "Rh₂, NbRh at 1.9 Å", "on_the_relaxed_bare_face": "each element's outermost atom lies at a depth of 0.0 Å for Rh and 1.9 Å for Nb", "note": "The lattice lengths are the unstrained crystal's, and the bare levels the strained film's.", "bare_work_function_eV": 4.63}, "fit": "5 cells of NbRh₃(100) on 4 of TiCoSb(100), with [02-1] along [01-1], in 68.2 Å² and 156 atoms; the film is strained by −4.3% and −4.3% in the plane and +4.2% along its normal", "values": {"electron_barrier_eV": 0.66, "hole_barrier_eV": 0.74, "work_of_separation_J_per_m2": 3.97, "shortest_distance_across_A": 2.42, "interface_dipole_eV": 0.73}, "standard_errors": {}, "definitions": {"electron_barrier_eV": "The substrate's conduction edge less the Fermi level.", "hole_barrier_eV": "The Fermi level less the substrate's valence edge.", "work_of_separation_J_per_m2": "The energy to part the interface into two relaxed slabs, with the film still strained.", "shortest_distance_across_A": "The shortest distance between an atom of the substrate and one of the film.", "interface_dipole_eV": "How far joining raises the film's levels against the substrate's, from where a common vacuum level puts them."}, "search": ["the learned potential PET-MAD, with D3's dispersion, relaxed 32 placings of 2 pairs of endings, and has a work of separation of 4.10 J/m² for this one", "TiCoSb(100) is made neutral by a partly filled outer plane, and ends, before relaxing and in 2 cells of its face, in Co, Ti₂Sb₂ at 1.5 Å, Co₂ at 2.9 Å", "NbRh₃ ends, before relaxing and in one cell of its face, in Rh₂, NbRh at 1.9 Å"], "other_endings": ["in the same DFT with NbRh₃ ending in NbRh, Rh₂ at 1.9 Å, which ranks 0.24 J/m² behind: electron barrier 0.64 eV, hole barrier 0.76 eV, dipole +1.07 eV and work of separation 3.72 J/m², with a bare work function of 4.95 eV for NbRh₃ and Nb–Co nearest across (its joined cell's furthest atom, of Rh, moved 0.95 Å; less sure, for a field in a slab, states deep in a bare slab's gap and the start of a reaction or of mixing)"], "bonding": "shortest distance across 2.42 Å (Rh–Co, the film's atom first); contacts within 1.17 times their covalent radii and 0.7 Å of both atoms' shortest: Rh–Co 11.7 per nm² at 2.42–2.48 Å, Rh–Sb 11.7 per nm² at 2.65–2.86 Å, Rh–Ti 11.7 per nm² at 2.65–2.80 Å", "structure": {"cell_A": [[0.0, 8.258, 0.0], [-8.258, 0.0, 0.0], [0.0, 0.0, 48.0]], "symbols": "Co Ti Sb Ti Sb Co Co Ti Sb Ti Sb Co Co Ti Sb Ti Sb Co Co Ti Sb Ti Sb Co Co Ti Sb Ti Sb Co Co Ti Sb Ti Sb Co Co Ti Sb Ti Sb Co Co Ti Sb Ti Sb Co Co Ti Sb Ti Sb Co Co Ti Sb Ti Sb Co Co Ti Sb Ti Sb Co Co Ti Sb Ti Sb Co Co Ti Sb Ti Sb Co Co Ti Sb Ti Sb Co Co Ti Sb Ti Sb Co Co Ti Sb Ti Sb Co Nb Rh Rh Rh Nb Rh Rh Rh Nb Rh Rh Rh Nb Rh Rh Rh Nb Rh Rh Rh Nb Rh Rh Rh Nb Rh Rh Rh Nb Rh Rh Rh Nb Rh Rh Rh Nb Rh Rh Rh Nb Rh Rh Rh Nb Rh Rh Rh Nb Rh Rh Rh Nb Rh Rh Rh Nb Rh Rh Rh", "substrate_atoms": 96, "positions_from_the_learned_potential_A": [[-8.26, 6.2, 6.92], [-1.87, 6.2, 8.2], [-0.0, 3.93, 7.96], [-2.26, 2.07, 8.2], [-0.0, 0.21, 7.95], [-2.07, 4.13, 9.55], [-6.19, 4.13, 9.54], [-8.26, 0.0, 10.95], [-2.07, 2.06, 11.02], [-8.26, 4.13, 10.95], [-2.06, 6.19, 11.03], [-8.26, 6.19, 12.45], [-8.26, 2.06, 12.45], [-2.06, 6.19, 13.91], [0.0, 4.13, 13.91], [-2.06, 2.06, 13.91], [0.0, 0.0, 13.91], [-2.06, 4.13, 15.37], [-6.19, 4.13, 15.37], [-0.0, 0.0, 16.83], [-2.06, 2.06, 16.83], [0.0, 4.13, 16.83], [-2.06, 6.19, 16.83], [0.0, 6.19, 18.29], [0.0, 2.06, 18.29], [-6.19, 2.06, 19.75], [0.0, 4.13, 19.75], [-2.06, 2.06, 19.75], [0.0, 0.0, 19.75], [-2.06, 4.13, 21.21], [-6.19, 4.13, 21.21], [-0.0, 0.0, 22.67], [-2.06, 2.06, 22.67], [0.0, 4.13, 22.67], [-6.19, 2.06, 22.67], [0.0, 6.19, 24.13], [0.0, 2.06, 24.13], [-6.19, 2.07, 25.56], [-8.26, 4.12, 25.59], [-6.2, 6.19, 25.56], [-8.26, 0.0, 25.59], [-2.06, 4.13, 27.02], [-6.19, 4.13, 27.02], [-0.05, 0.02, 28.53], [-2.13, 2.09, 28.46], [-8.22, 4.1, 28.54], [-6.14, 2.04, 28.46], [-0.0, 2.06, 29.64], [-4.13, 2.07, 6.92], [-6.0, 2.07, 8.2], [-4.13, 8.06, 7.96], [-6.39, 6.2, 8.2], [-4.13, 4.34, 7.95], [-6.19, 0.0, 9.55], [-2.07, 0.0, 9.54], [-4.13, 4.13, 10.95], [-6.2, 6.19, 11.02], [-4.13, 0.0, 10.95], [-6.19, 2.06, 11.03], [-4.13, 2.06, 12.45], [-4.13, 6.19, 12.45], [-6.19, 2.06, 13.91], [-4.13, 0.0, 13.91], [-6.19, 6.19, 13.91], [-4.13, 4.13, 13.91], [-6.19, 0.0, 15.37], [-2.06, 0.0, 15.37], [-4.13, 4.13, 16.83], [-6.19, 6.19, 16.83], [-4.13, 0.0, 16.83], [-6.19, 2.06, 16.83], [-4.13, 2.06, 18.29], [-4.13, 6.19, 18.29], [-2.06, 6.19, 19.75], [-4.13, 0.0, 19.75], [-6.19, 6.19, 19.75], [-4.13, 4.13, 19.75], [-6.19, 0.0, 21.21], [-2.06, 0.0, 21.21], [-4.13, 4.13, 22.67], [-6.19, 6.19, 22.67], [-4.13, 0.0, 22.67], [-2.06, 6.19, 22.67], [-4.13, 2.06, 24.13], [-4.13, 6.19, 24.13], [-2.06, 6.2, 25.56], [-4.13, 8.25, 25.59], [-2.07, 2.06, 25.56], [-4.13, 4.13, 25.59], [-6.19, 0.01, 27.02], [-2.06, 0.0, 27.02], [-4.16, 4.16, 28.53], [-6.26, 6.22, 28.45], [-4.1, 8.23, 28.53], [-2.01, 6.17, 28.45], [-4.14, 6.2, 29.64], [-6.61, 7.02, 41.08], [-4.13, 6.2, 41.0], [-4.96, 7.85, 39.08], [-5.79, 5.37, 39.08], [-6.61, 7.03, 37.04], [-4.14, 6.2, 37.07], [-4.97, 7.84, 35.06], [-5.78, 5.37, 35.06], [-6.63, 7.0, 33.05], [-4.14, 6.2, 33.05], [-4.92, 7.98, 31.13], [-5.89, 5.43, 31.12], [-3.31, 0.42, 41.08], [-0.83, 7.85, 41.0], [-1.66, 1.24, 39.08], [-2.49, 7.02, 39.08], [-3.31, 0.42, 37.04], [-0.83, 7.85, 37.07], [-1.65, 1.24, 35.08], [-2.49, 7.03, 35.06], [-3.34, 0.43, 33.03], [-0.83, 7.86, 33.09], [-1.74, 1.23, 31.13], [-2.38, 6.97, 31.12], [-4.96, 3.72, 41.08], [-2.48, 2.9, 41.0], [-3.31, 4.55, 39.08], [-4.14, 2.07, 39.08], [-4.96, 3.72, 37.04], [-2.49, 2.89, 37.07], [-3.31, 4.55, 35.06], [-4.14, 2.07, 35.08], [-4.94, 3.72, 33.02], [-2.49, 2.88, 33.11], [-3.35, 4.43, 31.14], [-4.13, 2.08, 30.17], [-1.66, 5.37, 41.08], [-7.44, 4.55, 41.0], [-0.01, 6.2, 39.08], [-0.83, 3.72, 39.08], [-1.66, 5.37, 37.04], [-7.44, 4.55, 37.07], [-0.01, 6.2, 35.07], [-0.84, 3.71, 35.08], [-1.64, 5.4, 33.04], [-7.45, 4.53, 33.09], [-0.01, 6.2, 30.17], [-0.85, 3.82, 31.14], [-0.01, 2.07, 41.08], [-5.79, 1.25, 41.0], [-6.61, 2.9, 39.08], [-7.44, 0.42, 39.08], [-0.01, 2.07, 37.04], [-5.79, 1.24, 37.07], [-6.62, 2.9, 35.08], [-7.44, 0.42, 35.08], [-0.01, 2.07, 32.95], [-5.79, 1.26, 33.11], [-6.53, 2.91, 31.13], [-7.42, 0.31, 31.15]], "relaxed_positions_A": [[-8.26, 6.2, 6.92], [-1.87, 6.2, 8.2], [-0.0, 3.93, 7.96], [-2.26, 2.07, 8.2], [-0.0, 0.21, 7.95], [-2.07, 4.13, 9.55], [-6.19, 4.13, 9.54], [-8.26, 0.0, 10.95], [-2.07, 2.06, 11.02], [-8.26, 4.13, 10.95], [-2.06, 6.19, 11.03], [-8.26, 6.19, 12.45], [-8.26, 2.06, 12.45], [-2.06, 6.19, 13.91], [0.0, 4.13, 13.91], [-2.06, 2.06, 13.91], [0.0, 0.0, 13.91], [-2.06, 4.13, 15.37], [-6.19, 4.13, 15.37], [0.0, 0.0, 16.83], [-2.06, 2.06, 16.83], [0.0, 4.13, 16.83], [-2.06, 6.19, 16.83], [0.0, 6.19, 18.29], [0.0, 2.06, 18.29], [-6.19, 2.06, 19.75], [0.0, 4.13, 19.75], [-2.06, 2.06, 19.75], [0.0, 0.0, 19.75], [-2.06, 4.13, 21.21], [-6.19, 4.13, 21.21], [0.0, 0.0, 22.67], [-2.06, 2.06, 22.67], [0.0, 4.13, 22.67], [-6.19, 2.06, 22.67], [0.0, 6.19, 24.13], [0.0, 2.06, 24.13], [-6.19, 2.07, 25.57], [-8.26, 4.12, 25.59], [-6.2, 6.19, 25.57], [-8.26, 0.0, 25.59], [-2.07, 4.13, 27.04], [-6.2, 4.13, 27.04], [-0.03, 0.03, 28.55], [-2.13, 2.08, 28.47], [-8.23, 4.1, 28.55], [-6.14, 2.05, 28.47], [-0.0, 2.07, 29.67], [-4.13, 2.07, 6.92], [-6.0, 2.07, 8.2], [-4.13, 8.06, 7.96], [-6.39, 6.2, 8.2], [-4.13, 4.34, 7.95], [-6.19, 0.0, 9.55], [-2.07, 0.0, 9.54], [-4.13, 4.13, 10.95], [-6.2, 6.19, 11.02], [-4.13, 0.0, 10.95], [-6.19, 2.06, 11.03], [-4.13, 2.06, 12.45], [-4.13, 6.19, 12.45], [-6.19, 2.06, 13.91], [-4.13, 0.0, 13.91], [-6.19, 6.19, 13.91], [-4.13, 4.13, 13.91], [-6.19, 0.0, 15.37], [-2.06, 0.0, 15.37], [-4.13, 4.13, 16.83], [-6.19, 6.19, 16.83], [-4.13, 0.0, 16.83], [-6.19, 2.06, 16.83], [-4.13, 2.06, 18.29], [-4.13, 6.19, 18.29], [-2.06, 6.19, 19.75], [-4.13, 0.0, 19.75], [-6.19, 6.19, 19.75], [-4.13, 4.13, 19.75], [-6.19, 0.0, 21.21], [-2.06, 0.0, 21.21], [-4.13, 4.13, 22.67], [-6.19, 6.19, 22.67], [-4.13, 0.0, 22.67], [-2.06, 6.19, 22.67], [-4.13, 2.06, 24.13], [-4.13, 6.19, 24.13], [-2.06, 6.2, 25.57], [-4.13, 8.26, 25.59], [-2.07, 2.06, 25.57], [-4.13, 4.13, 25.59], [-6.19, 0.0, 27.04], [-2.07, 0.0, 27.04], [-4.15, 4.17, 28.57], [-6.24, 6.21, 28.46], [-4.11, 8.22, 28.57], [-2.02, 6.18, 28.46], [-4.13, 6.2, 29.71], [-6.61, 7.02, 41.14], [-4.13, 6.2, 41.06], [-4.96, 7.85, 39.13], [-5.79, 5.37, 39.13], [-6.61, 7.02, 37.09], [-4.13, 6.2, 37.12], [-4.96, 7.85, 35.1], [-5.78, 5.37, 35.11], [-6.62, 7.0, 33.11], [-4.13, 6.2, 33.06], [-4.89, 8.0, 31.17], [-5.93, 5.46, 31.15], [-3.31, 0.42, 41.14], [-0.83, 7.85, 41.06], [-1.66, 1.24, 39.13], [-2.48, 7.02, 39.13], [-3.31, 0.42, 37.09], [-0.83, 7.85, 37.12], [-1.65, 1.24, 35.14], [-2.49, 7.02, 35.11], [-3.31, 0.41, 33.09], [-0.82, 7.85, 33.13], [-1.73, 1.22, 31.17], [-2.33, 6.94, 31.15], [-4.96, 3.72, 41.14], [-2.48, 2.9, 41.06], [-3.31, 4.54, 39.13], [-4.13, 2.07, 39.13], [-4.96, 3.72, 37.09], [-2.48, 2.89, 37.12], [-3.3, 4.55, 35.1], [-4.13, 2.07, 35.14], [-4.96, 3.72, 33.09], [-2.51, 2.86, 33.14], [-3.38, 4.39, 31.17], [-4.13, 2.07, 30.21], [-1.65, 5.37, 41.14], [-7.43, 4.55, 41.06], [-0.0, 6.2, 39.13], [-0.83, 3.72, 39.13], [-1.66, 5.37, 37.09], [-7.44, 4.54, 37.12], [-0.0, 6.2, 35.11], [-0.83, 3.71, 35.13], [-1.64, 5.39, 33.11], [-7.45, 4.54, 33.13], [-0.0, 6.2, 30.18], [-0.85, 3.83, 31.2], [-0.0, 2.07, 41.14], [-5.78, 1.24, 41.06], [-6.61, 2.89, 39.13], [-7.44, 0.42, 39.13], [-0.0, 2.07, 37.09], [-5.79, 1.24, 37.12], [-6.62, 2.89, 35.14], [-7.44, 0.42, 35.13], [-0.0, 2.07, 32.98], [-5.76, 1.27, 33.14], [-6.54, 2.92, 31.17], [-7.41, 0.31, 31.2]], "largest_force_eV_per_A": 0.027}, "notes_on_the_results": {"warnings": ["The slab of TiCoSb carries a field, by which its levels are put 0.18 eV higher at the interface than in its middle. The values are less sure for that.", "Alone, the slab of TiCoSb has states deep in its gap, as a face that isn't fully reconstructed does. Its bare levels, the dipole and the work may therefore be far from a real surface's, and so may the line-up where the crystals hardly bond.", "The crystals have begun to react or mix, and the values include that. These atoms have lost at least half of their shortest bonds to their own crystal, and are bonded to the other: 1 Rh of NbRh₃ (from Nb to Sb) and 1 Rh of NbRh₃ (from Rh to Sb)."]}, "run_times": ["structure search with the learned potential PET-MAD and D3 (156 atoms): 355 s on 16 vCPUs (AMD EPYC).", "r²SCAN+rVV10 potentials and edges of a bulk crystal in our DFT code (3 atoms): 10 s on 16 vCPUs (Intel Xeon).", "HSE06 band edges of a bulk crystal in our DFT code (3 atoms): 9 s on 16 vCPUs (AMD EPYC).", "r²SCAN+rVV10 relaxation of a slab in our DFT code, 5 runs (60 to 156 atoms): 63 to 721 s each on 16 vCPUs (Intel Xeon).", "r²SCAN+rVV10 single point of a slab in our DFT code, 2 runs (156 atoms): 276 to 436 s each on 60 vCPUs (AMD EPYC, Intel Xeon).", "r²SCAN+rVV10 single point of a slab in our DFT code, 3 runs (60 to 96 atoms): 42 to 220 s each on 16 vCPUs (Intel Xeon)."]}